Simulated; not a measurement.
{"formula": "Y3CS2", "space_group": "C2/m", "property": "plasma frequency and Fermi velocity", "method": {"name": "r²SCAN", "program": "The DFT code and BoltzTraP2 26.3.1", "known_error": "In our tests on 28 metals, its plasma frequencies missed the measured ones by 13% in the median and were mostly too high, most of all in the magnets Fe and FeSn, at 1.7 and 2.6 times the measured."}, "notes": ["BoltzTraP2 interpolated the bands from 256 irreducible k-points. The sums over the Fermi surface are at 300 K, without spin–orbit coupling. The plasma frequency is Drude's, unscreened. All electrons are taken to have one mean free path λ, which isn't calculated. Correlations that make electrons heavier are left out."], "structure": {"cell": {"a": 6.572, "b": 11.367, "c": 6.708, "beta": 109.09}, "sites": [["Y", "4i", 0.2839, 0, 0.7802], ["Y", "8j", 0.2472, 0.3212, 0.7785], ["C", "4g", 0, 0.3326, 0], ["S", "2a", 0, 0, 0], ["S", "2d", 0, 0.5, 0.5], ["S", "4h", 0, 0.1608, 0.5]], "relaxed_in": "r²SCAN", "starting_structure": "a guess, made by putting other elements into another crystal's structure, and relaxing or resizing it with learned potentials"}, "values": {"plasma_frequency_eV": 4.06, "rms_fermi_velocity_1e5_m_per_s": 6.96, "resistivity_times_mean_free_path_1e-16_ohm_m2": 21.4, "lowest_plasma_frequency_eV": 3.49, "highest_plasma_frequency_eV": 4.41, "resistivity_times_mean_free_path_along_best_axis_1e-16_ohm_m2": 18.6, "resistivity_times_mean_free_path_along_worst_axis_1e-16_ohm_m2": 26.7}, "ground_state": {"method": "r²SCAN", "program": "dft", "energy_above_hull_meV_per_atom": 0, "magnetic_order": "none"}, "notes_on_the_results": {"notes": ["The plasma frequency is 4.41 eV along b, 4.23 at 10° from a and 3.49 at 10° from the normal to the ab plane, with a root mean square of 4.06. On their own k-mesh, these sums have 0.26 states per eV and atom at the Fermi level.", "The resistivity times λ is 18.6 × 10⁻¹⁶ Ω m² along b, 20.2 at 9° from a and 26.7 at 9° from the normal to the ab plane, with a harmonic mean of 21.4."]}, "run_times": {"this_property": ["r²SCAN single point with band energies, 3 runs (12 atoms, 192 k-points): from 6 s (bands at 94 k-points) to 16 s (bands at 320 k-points) on 16 vCPUs (AMD EPYC), summing to 34 s.", "BoltzTraP2, band interpolation and Boltzmann transport, 2 runs (12 atoms, 4 bands): 5 s (94 irreducible k-points) and 5 s (256 irreducible k-points) on 4 vCPUs (AMD EPYC).", "Together these used 9.7 vCPU-minutes."]}}